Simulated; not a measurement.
{"formula": "Zr10GaSb6", "space_group": "P-31m", "property": "plasma frequency and Fermi velocity", "method": {"name": "r²SCAN", "program": "The DFT code and BoltzTraP2 26.3.1", "known_error": "In our tests on 28 metals, its plasma frequencies missed the measured ones by 13% in the median and were mostly too high, most of all in the magnets Fe and FeSn, at 1.7 and 2.6 times the measured."}, "notes": ["BoltzTraP2 interpolated the bands from 214 irreducible k-points. The sums over the Fermi surface are at 300 K, without spin–orbit coupling. The plasma frequency is Drude's, unscreened. All electrons are taken to have one mean free path λ, which isn't calculated. Correlations that make electrons heavier are left out."], "values": {"plasma_frequency_eV": 2.42, "rms_fermi_velocity_1e5_m_per_s": 3.16, "resistivity_times_mean_free_path_1e-16_ohm_m2": 30.0, "lowest_plasma_frequency_eV": 1.76, "highest_plasma_frequency_eV": 3.37, "resistivity_times_mean_free_path_along_best_axis_1e-16_ohm_m2": 16.8, "resistivity_times_mean_free_path_along_worst_axis_1e-16_ohm_m2": 49.6}, "structure": {"cell": {"a": 8.557, "c": 5.851}, "sites": [["Zr", "2c", "1/3", "2/3", 0], ["Zr", "2d", "1/3", "2/3", 0.5], ["Zr", "6k", 0.2596, 0, 0.2628], ["Ga", "1a", 0, 0, 0], ["Sb", "6k", 0.387, 0, 0.7527]], "relaxed_in": "r²SCAN", "starting_structure": "a guess, made by putting other elements into another crystal's structure, and relaxing or resizing it with learned potentials"}, "ground_state": {"method": "r²SCAN", "program": "dft", "energy_above_hull_meV_per_atom": 1, "magnetic_order": "none"}, "notes_on_the_results": {"notes": ["The plasma frequency is 1.76 eV in the ab plane and 3.37 along c, with a root mean square of 2.42. On their own k-mesh, these sums have 0.49 states per eV and atom at the Fermi level.", "The resistivity times λ is 49.6 × 10⁻¹⁶ Ω m² in the ab plane and 16.8 along c, with a harmonic mean of 30.0."]}, "run_times": {"this_property": ["r²SCAN single point with band energies, 5 runs (17 atoms, 175 k-points): from 15 s (bands at 44 k-points) to 48 s (bands at 320 k-points) on 16 vCPUs (AMD EPYC), summing to 2.4 min.", "BoltzTraP2, band interpolation and Boltzmann transport, 3 runs (17 atoms, 8 bands): from 4 s (44 irreducible k-points) to 4 s (214 irreducible k-points) on 4 vCPUs (AMD EPYC), summing to 12 s.", "Together these used 39 vCPU-minutes."]}}